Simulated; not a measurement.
{"formula": "Y2MgIrO6", "space_group": "P2_1/c", "property": "magnetic ordering temperature, exchange couplings and magnons", "method": {"name": "r²SCAN fit to collinear orders' energies, with a classical Monte Carlo", "program": "The DFT code and UppASD 6.0.2", "known_error": "On insulators in our tests, it came within a quarter of the measured ordering temperature for 8 of 17, and was mostly too high."}, "notes": ["The couplings are from the energies of collinear orders, with the relaxed crystal held. 18 runs were made, in cells of up to 40 atoms. The k-meshes have 45 to 90 points.", "The magnons are from linear spin-wave theory without anisotropy.", "The Curie–Weiss temperature is much rougher than an ordering temperature, and can have the wrong sign where couplings compete.", "A coupling's neighbours are the number of such pairs that an atom of its first site has, on average.", "With the same couplings, quantum spins S would have mean-field and Curie–Weiss temperatures (S + 1)/S times as large as these classical ones.", "The values leave out spin–orbit coupling.", "The remaining notes are on the crystal's structure and ground state.", "The ground state's band edges weren't searched for again with spin–orbit coupling, so its gap with that may be too wide. The ground state's two gaps alone don't show whether spin–orbit coupling has inverted the bands.", "The magnetic orders were compared without spin–orbit coupling, which is strong on Ir, and can change which is lowest.", "r²SCAN can choose the wrong magnetic order, or give one to a crystal that really has none."], "caution": "Some of these results are doubtful; see the notes after them.", "structure": {"cell": {"a": 5.299, "b": 5.675, "c": 9.278, "beta": 124.97}, "sites": [["Y", "4e", 0.2726, 0.0747, 0.7473], ["Mg", "2a", 0, 0, 0], ["Ir", "2d", 0.5, 0, 0.5], ["O", "4e", 0.1337, 0.0417, 0.2533], ["O", "4e", 0.2463, 0.6968, 0.0606], ["O", "4e", 0.3789, 0.1999, 0.0601]], "relaxed_in": "r²SCAN", "starting_structure": "a guess, made by putting other elements into another crystal's structure, and relaxing or resizing it with learned potentials"}, "values": {"neel_temperature_K": 24, "mean_field_temperature_K": 32, "curie_weiss_temperature_K": -5.6, "model_keeps_the_order": true, "magnon_bandwidth_meV": 24, "fastest_magnon_speed_km_per_s": 7.7, "slowest_magnon_speed_km_per_s": 4.5, "mean_spins_with_what_they_induce_μB": {"Ir": 1.0}, "chief_couplings": [{"pair": "Ir–Ir", "distance_Å": 5.3, "neighbours": 2, "spins": "opposed", "J_meV": 0.23}, {"pair": "Ir–Ir", "distance_Å": 5.43, "neighbours": 4, "spins": "opposed", "J_meV": -1.34}, {"pair": "Ir–Ir", "distance_Å": 5.43, "neighbours": 4, "spins": "parallel", "J_meV": 0.86}]}, "ground_state": {"method": "r²SCAN", "program": "dft", "energy_above_hull_meV_per_atom": 31, "magnetic_order": "antiferromagnetic"}, "notes_on_the_results": {"notes": ["They are fitted to E = −Σ J e·e over pairs of unit vectors, so a positive J favours parallel spins. There are 7 couplings, out to 9.3 Å, which take in those of longer bonds. Of the couplings, 4 are too small to tell from none, and taken as none. The fit has no separate term for 3 bonds within that reach, the shortest at 7.76 Å, so their couplings are either missing or taken in by others. The fit misses the energies by 0.18 meV per spin, where those energies span 8.8 meV per spin. So large a misfit could hide weak couplings that matter, so the results are rough.", "All of one atom's couplings add up to: Ir +8.34 meV. In such a sum each counts as positive where it favours this order. In the model, parallel spins lie 4.9 meV per spin above this order, with the structure held.", "In the model this order is stable against every small turn, so no spiral, canting or other order lies lower.", "The remaining notes are on the crystal's structure and ground state.", "Without a U, the gap in r²SCAN of a compound with moments on an open d shell can be several times too narrow."]}, "run_times": {"this_property": ["r²SCAN single point, 18 runs (spin-polarised): from 12 s (20 atoms, 90 k-points) to 58 s (40 atoms, 50 k-points) on 16 vCPUs (AMD EPYC), summing to 9.2 min.", "UppASD, classical Heisenberg Monte Carlo temperature scan with the model's ground state and spin waves (4 spins and 20 couplings per cell, supercells of some thousands of spins): 17 s on 16 vCPUs (AMD EPYC).", "Together these used 2.5 vCPU-hours."]}}